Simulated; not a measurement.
{"property": "energy of slip along a plane", "host": "GaAs", "host_structure": "zinc-blende", "slip": "slip by 1/6[1 1 -2] on (1 1 1), in the glide set", "condition": "+3% of normal strain", "series": ["The slip by 1/6[1 1 -2] on (1 1 1), in the glide set in zinc-blende GaAs, by normal strain"], "definition": "It's the generalised stacking-fault energy: the excess over the perfect crystal, for each unit of area, as the crystal above a plane slips on that below. Its highest value is the unstable fault energy, and isn't a dislocation's Peierls barrier. On the straight path the atoms and the cell relax only along the normal. No atom relaxes along the vector, and the plane keeps its smallest cell, so a lower route may exist. The strain lies along the normal, with the plane's lattice held. Every functional's energy is at r²SCAN's constant normal stress, and counts the work done against that, which is most of the strain's effect, so their agreement on it says little.", "method": "r²SCAN, with plane waves and PAW, in a leaning periodic cell of 14 atoms with no vacuum, and one slip plane in its 24 Å. The learned potential PET-MAD mapped 99 shifts, up to 0.8 Å to either side of the straight path, in the unstrained neutral crystal. It found no route over 4% lower, and r²SCAN's top fell by under 2% when it was shaken and freed sideways. The plane waves faded out smoothly about a cutoff of 390 eV, with Gaussian smearing of 0.05 eV, and energies are taken to zero width. It was relaxed on 7×7×1 (generalised) k-points, and its energy is on 12×12×1 (generalised). The DFT code's search for lower electronic states ran on each final structure, and included magnetic ones. HSE06, PBEsol and LDA repeated the highest points and the end as single points on r²SCAN's structures, at 300, 300 and 300 eV. The structures were scaled by 0.999 for PBEsol and 0.989 for LDA, which brings the pure host to that functional's own volume. HSE06 took the coarser mesh, and its energies add r²SCAN's change from that to the finer one. There is no spin–orbit coupling, and no vibration or temperature. Neighbours are listed out to 2.99 Å, or to 1.22 times the nearest one's distance if that is more.", "known_errors": "The energy of slip hasn't been checked against measurements. Cells half as long again moved six curves' tops by 0.3% on average. A search on a wider grid, with about four times the points, found no lower unbroken path for any of 20 curves drawn at random. The effect of strain or of carriers hasn't been checked against measurements.", "geometry_r2SCAN": {"vector_in_the_printed_cells_ang": [2.004, 1.157, 0.0], "its_length_ang": 2.314, "gap_between_the_atomic_planes_ang": 0.864}, "straight_path": {"highest_energy_mJ_per_m2": {"r2SCAN": 1227, "HSE06": 1242, "PBEsol": 1164, "LDA": 1228}, "agreement": "The methods agree on the sign. They span 78, or 6% of their mean size.", "its_share_of_the_vector": 0.5, "steepest_slope_r2SCAN_GPa": 17.44, "curve_r2SCAN": {"share_of_the_vector": [0.1, 0.2, 0.3, 0.4, 0.5, 0.6, 0.7, 0.8, 0.9, 1.0], "energy_mJ_per_m2": [196, 584, 934, 1152, 1227, 1165, 957, 615, 234, 39.9], "restoring_stress_GPa": [14.76, 17.08, 12.42, 6.22, 0.31, -5.66, -12.14, -16.72, -14.52, 0.0], "expansion_along_the_normal_ang": [0.04, 0.11, 0.2, 0.25, 0.27, 0.24, 0.18, 0.12, 0.07, 0.03], "gap_on_the_mesh_eV": [0.77, 0.22, 0.0, 0.0, 0.0, 0.0, 0.01, 0.32, 0.82, 1.21], "shortest_distance_across_the_plane_ang": ["As–Ga 2.39", "As–Ga 2.35", "As–Ga 2.34", "As–Ga 2.33", "As–Ga 2.33", "As–Ga 2.33", "As–Ga 2.33", "As–Ga 2.35", "As–Ga 2.39", "As–Ga 2.47"]}, "at_the_highest_point_r2SCAN": {"on_the_coarser_mesh_mJ_per_m2": 1249, "nearest_inequivalent_atoms": [{"element": "As", "height_ang": -3.93, "neighbours_ang": "3 Ga at 2.470, 1 Ga at 2.504", "bader_charge_e": -0.75}, {"element": "Ga", "height_ang": -3.07, "neighbours_ang": "3 As at 2.470, 1 As at 2.476", "bader_charge_e": 0.79}, {"element": "As", "height_ang": -0.6, "neighbours_ang": "2 Ga at 2.331, 1 Ga at 2.476", "bader_charge_e": -0.79}, {"element": "Ga", "height_ang": 0.6, "neighbours_ang": "2 As at 2.331, 1 As at 2.476", "bader_charge_e": 0.74}, {"element": "As", "height_ang": 3.07, "neighbours_ang": "4 Ga at 2.473", "bader_charge_e": -0.75}, {"element": "Ga", "height_ang": 3.94, "neighbours_ang": "3 As at 2.472, 1 As at 2.498", "bader_charge_e": 0.76}], "cell_ang": [[4.008, 0.0, 0.0], [2.004, 3.471, 0.0], [-1.002, 1.735, 23.862]], "atoms_ang": ["Ga 2.004 1.157 0.329", "As 2.004 1.157 2.832", "Ga 4.008 2.314 3.701", "As 4.008 2.314 6.206", "Ga 2.004 3.471 7.068", "As 2.004 3.471 9.545", "Ga 3.006 1.735 10.735", "As 3.006 1.735 13.211", "Ga 1.002 2.892 14.082", "As 1.002 2.892 16.580", "Ga 3.006 4.049 17.451", "As 3.006 4.049 19.952", "Ga 3.006 1.735 20.821", "As 3.006 1.735 23.322"]}}, "energy_at_the_straight_path's_end_mJ_per_m2": {"r2SCAN": 39.9, "PBEsol": 37.6, "LDA": 40.3}, "perfect_crystal_r2SCAN": {"space_group": "F-43m (216)", "unstrained_cell_to_which_the_indices_refer": {"a_ang": 5.668, "b_ang": 5.668, "c_ang": 5.668, "alpha": 90.0, "beta": 90.0, "gamma": 90.0}, "bulk_modulus_at_fixed_shape_and_sites_GPa": 72, "unstrained_gap_eV": 0.96, "stress_xx_yy_zz_GPa_tension_positive": [0.8, 0.8, 4.2], "atoms": [{"element": "Ga", "neighbours_ang": "3 As at 2.470, 1 As at 2.506", "bader_charge_e": 0.76}, {"element": "As", "neighbours_ang": "3 Ga at 2.470, 1 Ga at 2.506", "bader_charge_e": -0.76}]}, "run_times": ["r²SCAN relaxation of the perfect crystal, in the DFT code (2 atoms): 9 s on 8 vCPUs (AMD EPYC).", "a search of paths of slip on the learned potential PET-MAD (8 atoms): 17 s on 16 vCPUs (Intel Xeon).", "r²SCAN single points of the perfect crystal, in the DFT code (14 atoms): 46 s on 8 vCPUs (AMD EPYC).", "r²SCAN relaxations and single points along a slip, in the DFT code, 2 runs (14 atoms): 48 to 422 s each on 16 vCPUs (AMD EPYC).", "HSE06 single points on r²SCAN's structures, in the DFT code (14 atoms): 15 s on one H200.", "PBEsol search for the perfect crystal's volume, in the DFT code (2 atoms): 3 s on 8 vCPUs (AMD EPYC).", "PBEsol single points on r²SCAN's structures, in the DFT code (14 atoms): 56 s on 16 vCPUs (AMD EPYC).", "LDA search for the perfect crystal's volume, in the DFT code (2 atoms): 4 s on 8 vCPUs (AMD EPYC).", "LDA single points on r²SCAN's structures, in the DFT code (14 atoms): 50 s on 16 vCPUs (AMD EPYC)."]}